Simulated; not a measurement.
{"series": "Adsorption of the hydrides of Si, P, S and Cl on hydroxylated wurtzite ZnO(10-10), with 3.0 terminal OH, 3.0 bridging OH and 3.0 H₂O per nm²", "what_changes": "the element", "about": "These values are gathered from the members' own records, and the series may have further members that aren't given here. A pair of members is compared in the methods that have both. The methods disagree on it if two put it in opposite orders, each by more than any stated margin, and it's otherwise too close to tell if one is within that margin. Signs are counted likewise. A percentage is null where the mean size is within the margin. Agreement between methods doesn't show that they're right.", "quantities": [{"quantity": "adsorption energy, in eV", "methods_and_checks": ["Plane-wave PAW DFT, with one adsorbate in a periodic slab's cell. A learned potential proposed the poses, r²SCAN+rVV10 relaxed the best, and the other functionals took its lowest structure, which they relaxed again on metals and left as it was elsewhere, so another form may be lower in them. Each value is for the lowest structure found in which the adsorbate stays whole, counted from the clean slab and the free adsorbate, and is negative for binding. A member that reacted in every start, or in effect in its lowest structure, is missing. Reactions weren't searched for and no barrier was calculated, so a member with no remark on a lower product may be only metastable too. Members can also differ in their cell, as each one's coverage shows, and unlike surfaces in their slab's thickness and in how fully they're ended."], "members": [{"member": "SiH4", "note": "0.7 per nm²; no bond to the surface; its class is unchecked against measurements", "r²SCAN+rVV10": -0.32, "rev-vdW-DF2": -0.25, "RPBE-D3": -0.32, "HSE06-D3": -0.34, "ωB97M-V": -0.32}, {"member": "PH3", "note": "0.7 per nm²; no bond to the surface; its class is unchecked against measurements", "r²SCAN+rVV10": -0.34, "rev-vdW-DF2": -0.27, "RPBE-D3": -0.31, "HSE06-D3": -0.36, "ωB97M-V": -0.34}, {"member": "H2S", "note": "0.7 per nm²; hydrogen-bonded; the search also met a lower product of a reaction, at -0.69 eV in r²SCAN+rVV10; its class is unchecked against measurements", "r²SCAN+rVV10": -0.4, "rev-vdW-DF2": -0.32, "RPBE-D3": -0.41, "HSE06-D3": -0.39, "ωB97M-V": -0.34}, {"member": "HCl", "note": "0.7 per nm²; hydrogen-bonded; the search also met a lower product of a reaction, at -1.22 eV in r²SCAN+rVV10; its class is unchecked against measurements", "r²SCAN+rVV10": -0.49, "rev-vdW-DF2": -0.45, "RPBE-D3": -0.45, "HSE06-D3": -0.48, "ωB97M-V": -0.37}], "agreement": {"margin": 0.05, "all methods": {"on_each_member's_sign": {"agree": 4, "disagree": 0}, "on_each_pair's_order": {"agree": 0, "disagree": 0, "too_close_to_tell": 6}}, "rev-vdW-DF2 against r²SCAN+rVV10": {"on_each_member's_sign": {"agree": 4, "disagree": 0}, "on_each_pair's_order": {"agree": 4, "disagree": 0, "too_close_to_tell": 2}, "mean_difference": 0.065, "mean_absolute_difference_as_percent_of_the_mean_size": 16.8, "mean_absolute_difference_in_changes_between_members_as_percent_of_their_mean_size": 21.1}, "RPBE-D3 against r²SCAN+rVV10": {"on_each_member's_sign": {"agree": 4, "disagree": 0}, "on_each_pair's_order": {"agree": 4, "disagree": 0, "too_close_to_tell": 2}, "mean_difference": 0.015, "mean_absolute_difference_as_percent_of_the_mean_size": 5.2, "mean_absolute_difference_in_changes_between_members_as_percent_of_their_mean_size": 31.6}, "HSE06-D3 against r²SCAN+rVV10": {"on_each_member's_sign": {"agree": 4, "disagree": 0}, "on_each_pair's_order": {"agree": 3, "disagree": 0, "too_close_to_tell": 3}, "mean_difference": -0.005, "mean_absolute_difference_as_percent_of_the_mean_size": 3.9, "mean_absolute_difference_in_changes_between_members_as_percent_of_their_mean_size": 21.1}, "ωB97M-V against r²SCAN+rVV10": {"on_each_member's_sign": {"agree": 4, "disagree": 0}, "on_each_pair's_order": {"agree": 0, "disagree": 0, "too_close_to_tell": 6}, "mean_difference": 0.045, "mean_absolute_difference_as_percent_of_the_mean_size": 11.6, "mean_absolute_difference_in_changes_between_members_as_percent_of_their_mean_size": 73.7}}}]}